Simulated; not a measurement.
{"property": "nucleation of a metal on a surface: a small cluster, flat against heaped", "metal": "Ag", "atoms": 2, "substrate": "bare GaAs(110)", "series": ["Ag clusters on bare GaAs(110), by the number of atoms", "Clusters of 2 atoms on bare GaAs(110), by the metal", "Clusters of 2 Ag atoms, by the substrate"], "slab": "The slab was cut from the bulk crystal, with 5 atomic layers and a bare, relaxed back. The lowest 2 are held. Its cell has 60 atoms.", "method": "Plane-wave PAW DFT, with a dipole correction, a 2×2 k-mesh shifted off Γ and 0.03 eV of Gaussian smearing, from which the energies are extrapolated to none. r²SCAN+rVV10 (cutoff 450 eV) chose the structures. PBEsol (420 eV) and rev-vdW-DF2 (420 eV) relaxed those again wherever they give a value, with no wider search. All are on r²SCAN+rVV10's lattice. HSE06+D3(BJ) (420 eV) gives single points on r²SCAN+rVV10's structures. In the DFT code each final energy had a search for lower electronic states with collinear spins, which doesn't try every magnetic order. There is no spin–orbit, zero-point or thermal term, and no vibrations were calculated. The free atom is in each method's lowest state, which needn't be the real atom's.", "search": "The learned potentials PET-MAD-S v1.6.0 and PET-OMat-S v1.0.0 (with D3) and a third one relaxed 350 random, grown and altered starts, and any that split or came within 4.3 Å of its periodic image was dropped. r²SCAN+rVV10 at 450 eV on a 1×1 k-mesh shifted off Γ began to relax 7 of their low structures, and went on with 5, of which 2 had the full settings. A potential also chose some of the relaxations' steps, but every structure here ends on DFT's own forces (at most 0.06 eV/Å, or 0.08 in the other relaxed methods).", "definitions": "A cluster is heaped if an atom sits on top of others, or stands over 1.2 Å above one and clearly further from the slab, so an upright one counts. Any other is called flat, and can be tilted, puckered or even three-dimensional. Either may be a saddle. One under which a bond of the slab has parted counts apart, as reacted. Reactions, alloying and defects weren't searched for. But for their difference, the energies are of the lower of flat and heaped, and a positive binding is a gain.", "known_errors": "This method missed our own marks against measurements. In r²SCAN+rVV10, dimers' binding on metals had a median error of 47% (0.09 eV; always guessing the measured median gives 34%), too strong in 6 of 14, with the right sign in 10 of 11 changes over 0.1 eV. Lone atoms' binding, nearly all on metals, had a median error of 26% (0.53 eV; always guessing the measured median gives 15%), too strong in 21 of 26, with the right sign in 48 of 62 changes over 0.1 eV. Whether the flat cluster of six is the lower gave the observed wetting in 50 of 59 pairs, and wrongly said 'wets' in 9 and 'does not wet' in 0, while guessing that metals alone are wetted gets 50. No nitride, silica or passivated face was among these. A search of twice the effort from another seed, on 25 random pairs of this sort, ended over 0.1 eV lower for 8 of 129 structures and as much higher for 1 (by at most 1.2 eV, or 11% of that one's binding against free atoms). It found 6 forms that the first hadn't, and missed 3. With a denser mesh (and a metal one layer thicker) or a wider sheet, the binding per atom of 12 clusters of four against free atoms moved by at most 0.09 eV (2%). Heaped less flat moved by at most 0.11 eV (10% of its mean size), but for one case whose new search missed the lowest heap, by 2.0 eV.", "energies_eV": {"binding per atom, against lone adatoms": {"r²SCAN+rVV10": 0.47, "PBEsol": 0.45, "rev-vdW-DF2": 0.43, "HSE06+D3(BJ)": 0.51}, "binding of the last atom, against a lone adatom": {"r²SCAN+rVV10": 0.93, "PBEsol": 0.91, "rev-vdW-DF2": 0.86, "HSE06+D3(BJ)": 1.02}, "energy per atom over the bulk metal": {"r²SCAN+rVV10": 0.83, "PBEsol": 0.75, "rev-vdW-DF2": 0.72}, "binding per atom, against free atoms": {"r²SCAN+rVV10": 2.34, "PBEsol": 2.34, "rev-vdW-DF2": 2.04, "HSE06+D3(BJ)": 2.26}}, "agreement_on_the_sign": {"binding per atom, against lone adatoms": "all 4 methods agree"}, "forms_not_found": {"heaped": "Of the heaped structures that r²SCAN+rVV10 followed, 5 became flat."}, "structures_in_r²SCAN+rVV10": {"surface_cell_ang": [[11.98, 0.0], [0.0, 11.3]], "flat": {"shape": "a line", "raised_atoms": 0, "distances_between_neighbours_ang": [2.66], "each_atom's_nearest_in_the_slab_ang": ["As 2.58, Ga 2.59", "As 2.58, Ga 2.59"], "heights_over_the_clean_slab's_highest_atom_but_H_ang": [0.94, 0.94], "largest_move_of_a_slab_atom_but_H_ang": 0.61, "bader_charge_e": 0.14, "atoms'_Hirshfeld_moments_muB": [0.0, 0.0], "moment_of_the_cell_muB": 0.0, "highest_filled_and_lowest_empty_level_on_the_mesh_from_the_vacuum_eV": [-4.99, -3.64], "binding_within_the_cluster_lifted_off_and_frozen_eV": 1.72, "binding_of_that_frozen_cluster_to_the_slab_eV": 2.95, "distance_to_its_periodic_image_ang": 9.3, "atoms_from_its_middle_ang": ["Ag -1.33 0.00 0.00", "Ag 1.33 0.00 0.00"], "nearest_slab_atoms_ang": ["As 2.03 -2.26 -1.03", "As -2.03 -2.26 -1.03", "Ga 0.00 1.94 -1.10", "Ga -1.94 -0.95 -3.18", "Ga 1.95 -0.95 -3.18"]}}, "states_in_HSE06+D3(BJ)": {"flat": {"moment_of_the_cell_muB": 0.0, "highest_filled_and_lowest_empty_level_on_the_mesh_from_the_vacuum_eV": [-5.07, -3.43]}, "clean slab": {"band_edges_from_the_vacuum_on_a_2x2_mesh_through_Gamma_eV": [-5.33, -4.0]}}, "lone_adatom": {"binding_against_the_free_atom_eV": {"r²SCAN+rVV10": 1.87, "PBEsol": 1.88, "rev-vdW-DF2": 1.62, "HSE06+D3(BJ)": 1.75}, "in_r²SCAN+rVV10": {"each_atom's_nearest_in_the_slab_ang": ["Ga 2.61, As 2.77, As 2.78"], "heights_over_the_clean_slab's_highest_atom_but_H_ang": [0.7], "largest_move_of_a_slab_atom_but_H_ang": 0.41, "bader_charge_e": 0.11, "atoms'_Hirshfeld_moments_muB": [0.3], "moment_of_the_cell_muB": 1.0, "highest_filled_and_lowest_empty_level_on_the_mesh_from_the_vacuum_eV": [-4.78, -4.2]}}, "free_atom's_unpaired_electrons": {"r²SCAN+rVV10": 1.0, "PBEsol": 1.0, "rev-vdW-DF2": 1.0, "HSE06+D3(BJ)": 1.0}, "bulk_metal_cohesive_energy_eV": {"r²SCAN+rVV10": 3.17, "PBEsol": 3.09, "rev-vdW-DF2": 2.77}, "clean_slab_in_r²SCAN+rVV10": {"band_edges_from_the_vacuum_on_a_2x2_mesh_through_Gamma_eV": [-5.17, -4.16]}, "run_times": ["relaxations with a learned potential, and not DFT, 4 runs (61 to 62 atoms): 1 to 5 s each on one shared H100.", "search for a cluster's structures on the learned potential PET-MAD-S v1.6.0, 2 runs (61 to 62 atoms): 132 to 304 s each on 8 vCPUs (AMD EPYC, Intel Xeon).", "search for a cluster's structures on the learned potential PET-OMat-S v1.0.0, 2 runs (61 to 62 atoms): 99 to 267 s each on 8 vCPUs (AMD EPYC).", "r²SCAN+rVV10 points of a first look at a cluster, in the DFT code, 6 runs (61 to 62 atoms): 67 to 261 s each on 8 vCPUs (AMD EPYC, AMD EPYC 9755, Intel Xeon).", "r²SCAN+rVV10 points of a first look at a cluster (first steps chosen on PET-MAD-S v1.6.0, corrected to them), in the DFT code, 4 runs (61 to 62 atoms): 100 to 181 s each on 8 vCPUs (AMD EPYC, AMD EPYC 9755).", "r²SCAN+rVV10 points of a first look at a cluster (first steps chosen on PET-OMat-S v1.0.0, corrected to them), in the DFT code, 5 runs (61 to 62 atoms): 89 to 257 s each on 8 vCPUs (AMD EPYC, AMD EPYC 9755, Intel Xeon).", "r²SCAN+rVV10 points that relax a cluster (first steps chosen on PET-OMat-S v1.0.0, corrected to them), in the DFT code, 3 runs (61 to 62 atoms): 288 to 1,275 s each on 8 vCPUs (AMD EPYC 9755, Intel Xeon).", "r²SCAN+rVV10 points that relax a cluster (first steps chosen on PET-MAD-S v1.6.0, corrected to them), in the DFT code, 2 runs (62 atoms): 602 to 848 s each on 8 vCPUs (Intel Xeon).", "r²SCAN+rVV10 points that relax a cluster, with the search for lower states, in the DFT code, 2 runs (61 to 62 atoms): 212 to 430 s each on 16 vCPUs (AMD EPYC, Intel Xeon).", "r²SCAN+rVV10 points that relax a cluster, with the search for lower states (first steps chosen on PET-OMat-S v1.0.0, corrected to them), in the DFT code, 2 runs (61 to 62 atoms): 339 to 439 s each on 16 vCPUs (AMD EPYC 9755, Intel Xeon 6975P-C).", "PBEsol points that relax a cluster, with the search for lower states, in the DFT code (62 atoms): 152 s on 16 vCPUs (AMD EPYC).", "rev-vdW-DF2 points that relax a cluster, with the search for lower states, in the DFT code (62 atoms): 188 s on 16 vCPUs (AMD EPYC 9755).", "HSE06+D3(BJ) single point of a cluster on its slab, with the search for lower states, in the DFT code, 2 runs (61 to 62 atoms): 785 to 786 s each on 32 vCPUs (AMD EPYC).", "r²SCAN+rVV10 single points of a cluster lifted off its slab, with the search for lower states, in the DFT code (2 atoms): 33 s on 8 vCPUs (AMD EPYC 9755).", "r²SCAN+rVV10 relaxation of a clean slab (60 atoms): 111 s on 16 vCPUs (AMD EPYC).", "test of whether clusters break a slab's bonds, on the learned potential PET-MAD-S v1.6.0 (64 atoms): 118 s on 4 vCPUs (AMD EPYC).", "test of whether clusters break a slab's bonds, on the learned potential PET-OMat-S v1.0.0 (64 atoms): 92 s on 4 vCPUs (AMD EPYC).", "drawing of a cluster's random starts, 14 runs (61 to 66 atoms): 3 to 5 s each on 4 vCPUs (AMD EPYC, Intel Xeon).", "PBEsol relaxation of a clean slab, 2 runs (60 atoms): 14 to 120 s each on 16 vCPUs (AMD EPYC).", "PBEsol points that relax a cluster, with the search for lower states (first steps chosen on PET-OMat-S v1.0.0, corrected to them), in the DFT code (61 atoms): 317 s on 16 vCPUs (Intel Xeon).", "rev-vdW-DF2 relaxation of a clean slab, 2 runs (60 atoms): 21 to 249 s each on 16 vCPUs (AMD EPYC, Intel Xeon).", "rev-vdW-DF2 points that relax a cluster, with the search for lower states (first steps chosen on PET-OMat-S v1.0.0, corrected to them), in the DFT code (61 atoms): 304 s on 16 vCPUs (AMD EPYC 9755).", "r²SCAN+rVV10 single point of a clean slab, with the search for lower states, in the DFT code (60 atoms): 86 s on 16 vCPUs (AMD EPYC).", "r²SCAN+rVV10 states of a free atom in the DFT code (1 atoms): 28 s on 8 vCPUs (AMD EPYC).", "r²SCAN+rVV10 relaxation of a bulk metal in the DFT code (1 atoms): 8 s on 8 vCPUs (AMD EPYC).", "r²SCAN+rVV10 single point of a clean slab, for its band edges, in the DFT code (60 atoms): 9 s on one H200.", "PBEsol single point of a clean slab, with the search for lower states, in the DFT code (60 atoms): 54 s on 16 vCPUs (AMD EPYC).", "PBEsol states of a free atom in the DFT code (1 atoms): 9 s on 8 vCPUs (AMD EPYC).", "PBEsol relaxation of a bulk metal in the DFT code (1 atoms): 8 s on 8 vCPUs (AMD EPYC).", "rev-vdW-DF2 single point of a clean slab, with the search for lower states, in the DFT code (60 atoms): 70 s on 16 vCPUs (AMD EPYC).", "rev-vdW-DF2 states of a free atom in the DFT code (1 atoms): 23 s on 8 vCPUs (AMD EPYC).", "rev-vdW-DF2 relaxation of a bulk metal in the DFT code (1 atoms): 6 s on 8 vCPUs (AMD EPYC).", "HSE06+D3(BJ) single point of a clean slab, with the search for lower states, in the DFT code (60 atoms): 43 s on one H200.", "HSE06+D3(BJ) states of a free atom in the DFT code (1 atoms): 20 s on 8 vCPUs (AMD EPYC).", "HSE06+D3(BJ) single point of a clean slab, for its band edges, in the DFT code (60 atoms): 15 s on one H200."]}